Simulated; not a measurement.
{"formula": "Ba2ReH7", "space_group": "Fmm2", "property": "band gap", "method": {"name": "HSE06, without phonons or spin–orbit coupling, but for the values that name the coupling", "program": "dft", "known_error": "In our tests on 150 semiconductors to which it gave 1 to 4 eV, HSE06 missed the measured gap by 0.3 eV on average, and was up to about 1 eV too narrow in ionic ones."}, "notes": ["The change that spin–orbit coupling makes to the gap is from HSE06 made self-consistent with it.", "In our tests on 16 gaps under 4 eV, HSE06 with the coupling was 0.2 eV narrower than measured on average, and it can be 1 eV narrower in an ionic crystal.", "Coordinates of k are in the reciprocal axes of the conventional cell."], "values": {"band_gap_eV": 2.39, "gap_type": "indirect", "valence_top_at": "Γ", "conduction_bottom_at": "zone-boundary point k = (1, 0, 0)", "least_direct_gap_eV": 2.61, "least_direct_gap_at": "zone-boundary point k = (1, 0, 0)", "band_gap_with_spin_orbit_eV": 2.27, "least_direct_gap_with_spin_orbit_eV": 2.57}, "structure": {"cell": {"a": 8.201, "b": 8.696, "c": 8.097}, "sites": [["Ba", "8b", 0.25, 0.25, 0], ["Re", "4a", 0, 0, 0.2461], ["H", "4a", 0, 0, 0.4663], ["H", "8c", 0, 0.2058, 0.2469], ["H", "8d", 0.1096, 0, 0.0698], ["H", "8d", 0.2085, 0, 0.2945]], "relaxed_in": "r²SCAN", "starting_structure": "a guess, made by putting other elements into another crystal's structure, and relaxing or resizing it with learned potentials"}, "ground_state": {"method": "r²SCAN", "program": "dft", "energy_above_hull_meV_per_atom": 0, "band_gap_eV": 1.72, "band_gap_with_spin_orbit_eV": 1.6, "magnetic_order": "none"}, "notes_on_the_results": {"notes": ["The remaining notes are on the crystal's structure and ground state.", "The crystal's relaxation began in space group Cm with 10 atoms in the primitive cell, and ended within 0.03 Å of the higher symmetry of space group Fmm2."]}, "run_times": {"this_property": ["HSE06 single point with band energies, 2 runs (10 atoms): 7 s (3×3×3 k-mesh, bands at 3 k-points) and 10 s (4×4×4 k-mesh, bands at 5 k-points) on 16 vCPUs (AMD EPYC).", "HSE06+SOC single point with band energies (10 atoms, 3×3×3 k-mesh, bands at 3 k-points): 38 s on 16 vCPUs (AMD EPYC).", "Together these used 15 vCPU-minutes."]}}